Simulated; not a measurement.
{"formula": "La2Pt5Ga4", "space_group": "Fmmm", "property": "orbital make-up of the electronic states", "method": {"name": "r²SCAN, with Löwdin's projections of the states", "program": "our DFT code", "known_error": "In our tests on 61 crystals, our DFT code and VASP agreed within 0.05 eV on a centre and 1 point on a share nine times in ten, but another choice of orbitals often changes a share by 10 to 60% of itself, and typically moves a centre by 0.1 eV, or by 0.3 for an early metal's d and 0.7 for a metal's p."}, "notes": ["Our DFT code projects the states on free atoms' orbitals, made orthogonal by Löwdin's method, and our own script averages over energy, so counts and shares are approximate.", "A shell's centre is the mean energy of the middle 80% of its filled states, over all its element's atoms, and its marks are the means around their 10% and 90% points. Its count includes its share of the bonds, so a formally empty shell has one too.", "Energies are from the Fermi level, and states are counted down to −12 eV, or −17 for La 5d, Ga 4s and Ga 4p. A shell may have gaps between its marks, so its centre is a mean and needn't be a level. Weight in a distant band can pull a mark far out, and the centre too.", "Densities of states are of both spins, and are converged to about 5%, except beside narrow peaks and in dips. Those at the Fermi level are averaged over about 0.1 eV, so beside a steep edge they take in its tail.", "The rest of the states lies in shells that aren't named, such as most elements' outer s, or in no orbital, as between the atoms. Most metals' empty p shells aren't projected on, so their neighbours' counts and shares take in part of that weight.", "The d shell of La is wide enough to take in part of the neighbours' states, so its weight in the filled states and at the Fermi level can be too high.", "The f shell of La is empty in the free atom, so its count is mixed in from other states, and its weight in the filled states and at the Fermi level depends much on the projection.", "These states are calculated without spin–orbit coupling, which would split Pt 5d."], "structure": {"cell": {"a": 5.651, "b": 9.736, "c": 15.495}, "sites": [["La", "8i", 0, 0, 0.3685], ["Pt", "4a", 0, 0, 0], ["Pt", "8e", 0.25, 0.25, 0], ["Pt", "8f", 0.25, 0.25, 0.25], ["Ga", "16m", 0, 0.1597, 0.1283]], "relaxed_in": "r²SCAN", "starting_structure": "a guess, made by putting other elements into a known structure and scaling its cell"}, "values": {"filled_shells": {"La 5d": {"electrons_per_atom": 2.0, "centre_eV": -3.1, "lower_mark_eV": -7.4, "upper_mark_eV": -0.3}, "La 4f": {"electrons_per_atom": 0.2, "centre_eV": -2.21, "lower_mark_eV": -5.2, "upper_mark_eV": -0.2}, "Pt 5d": {"electrons_per_atom": 8.9, "centre_eV": -3.89, "lower_mark_eV": -5.9, "upper_mark_eV": -2.2}, "Ga 4s": {"electrons_per_atom": 1.2, "centre_eV": -7.27, "lower_mark_eV": -9.6, "upper_mark_eV": -2.0}, "Ga 4p": {"electrons_per_atom": 2.2, "centre_eV": -3.76, "lower_mark_eV": -7.2, "upper_mark_eV": -0.7}}, "states_at_the_fermi_level_per_eV_per_atom": 0.43, "mean_states_per_eV_per_atom_in_ranges_from_the_fermi_level": {"−1.5 to 0 eV": 0.36, "−0.3 to 0 eV": 0.41, "0 to 0.3 eV": 0.5, "0 to 1.5 eV": 0.59}, "shares_at_the_fermi_level_percent": {"Ga 4p": 30, "La 5d": 29, "Pt 5d": 22, "La 4f": 4, "Ga 4s": 3, "the rest": 11}, "states_at_the_fermi_level_per_eV_per_atom_of_its_element": {"La 5d": 0.67, "La 4f": 0.1, "Pt 5d": 0.21, "Ga 4s": 0.041, "Ga 4p": 0.36}}, "ground_state": {"method": "r²SCAN", "program": "our DFT code", "energy_above_hull_meV_per_atom": 55, "magnetic_order": "none"}, "notes_on_the_results": {"notes": ["Within 1.5 eV of the Fermi level the density of states, per eV and atom and averaged over about 0.1 eV, is highest (0.84) at +0.80 eV. Within 1.5 eV of the Fermi level it is lowest (0.28) at −1.10 eV."]}, "run_times": {"this_property": ["Our DFT code, r²SCAN single point with density of states (11 atoms, 8×8×8 k-mesh, 14×14×14 k-mesh for the density of states): 48 s on 16 vCPUs (AMD EPYC)."]}}